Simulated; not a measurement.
{"series": "Adsorption of NHx on Si₀.₅Ge₀.₅(100), with OH on each dimer's Si and H on its Ge, on alternate sides of the row", "what_changes": "the number of H", "about": "These values are gathered from the members' own records, and the series may have further members that aren't given here. A pair of members is compared in the methods that have both. The methods disagree on it if two put it in opposite orders, each by more than any stated margin, and it's otherwise too close to tell if one is within that margin. Signs are counted likewise. A percentage is null where the mean size is within the margin. Agreement between methods doesn't show that they're right.", "quantities": [{"quantity": "adsorption energy, in eV", "methods_and_checks": ["Plane-wave PAW DFT, with one adsorbate in a periodic slab's cell. A learned potential proposed the poses, r²SCAN+rVV10 relaxed the best, and the other functionals took its lowest structure, which they relaxed again on metals and left as it was elsewhere, so another form may be lower in them. Each value is for the lowest structure found in which the adsorbate stays whole, counted from the clean slab and the free adsorbate, and is negative for binding. A member that reacted in every start, or in effect in its lowest structure, is missing. Reactions weren't searched for and no barrier was calculated, so a member with no remark on a lower product may be only metastable too. Members can also differ in their cell, as each one's coverage shows, and unlike surfaces in their slab's thickness and in how fully they're ended."], "members": [{"member": "N", "note": "0.8 per nm²; N bonded to the surface's Si at 1.66 Å, with 1 Si–Si bond of the slab opened, reaching below the outermost atoms; its class is unchecked against measurements; its own record has a doubt", "r²SCAN+rVV10": -4.6, "rev-vdW-DF2": -4.88, "RPBE-D3": -4.57, "HSE06-D3": -4.45}, {"member": "NH2", "note": "0.8 per nm²; N bonded to the surface's Si at 1.72 Å, with 1 Ge–Si bond of the slab opened; the search also met a lower product of a reaction, at -2.32 eV in r²SCAN+rVV10; its class is unchecked against measurements", "r²SCAN+rVV10": -2.14, "rev-vdW-DF2": -2.2, "RPBE-D3": -2.03, "HSE06-D3": -2.14, "ωB97M-V": -2.26}, {"member": "NH3", "note": "0.8 per nm²; hydrogen-bonded; its class is unchecked against measurements", "r²SCAN+rVV10": -0.7, "rev-vdW-DF2": -0.69, "RPBE-D3": -0.64, "HSE06-D3": -0.7, "ωB97M-V": -0.63}], "agreement": {"margin": 0.05, "all methods": {"on_each_member's_sign": {"agree": 3, "disagree": 0}, "on_each_pair's_order": {"agree": 3, "disagree": 0}}, "rev-vdW-DF2 against r²SCAN+rVV10": {"on_each_member's_sign": {"agree": 3, "disagree": 0}, "on_each_pair's_order": {"agree": 3, "disagree": 0}, "mean_difference": -0.11, "mean_absolute_difference_as_percent_of_the_mean_size": 4.7, "mean_absolute_difference_in_changes_between_members_as_percent_of_their_mean_size": 7.4}, "RPBE-D3 against r²SCAN+rVV10": {"on_each_member's_sign": {"agree": 3, "disagree": 0}, "on_each_pair's_order": {"agree": 3, "disagree": 0}, "mean_difference": 0.0667, "mean_absolute_difference_as_percent_of_the_mean_size": 2.7, "mean_absolute_difference_in_changes_between_members_as_percent_of_their_mean_size": 2.1}, "HSE06-D3 against r²SCAN+rVV10": {"on_each_member's_sign": {"agree": 3, "disagree": 0}, "on_each_pair's_order": {"agree": 3, "disagree": 0}, "mean_difference": 0.05, "mean_absolute_difference_as_percent_of_the_mean_size": 2.0, "mean_absolute_difference_in_changes_between_members_as_percent_of_their_mean_size": 3.8}, "ωB97M-V against r²SCAN+rVV10": {"on_each_member's_sign": {"agree": 2, "disagree": 0}, "on_each_pair's_order": {"agree": 1, "disagree": 0}, "mean_difference": -0.025, "mean_absolute_difference_as_percent_of_the_mean_size": 6.7, "mean_absolute_difference_in_changes_between_members_as_percent_of_their_mean_size": 13.2}}}]}